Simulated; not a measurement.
{"formula": "Ra4TeSe3", "space_group": "Pmmm", "property": "effective masses", "method": {"name": "r²SCAN+rVV10 without spin–orbit coupling or phonons, as the bare bands' conductivity masses, averaged over each edge's carriers at 300 K", "program": "The DFT code and BoltzTraP2 26.3.1", "known_error": "In our tests against HSE06 with spin–orbit coupling, r²SCAN's mean masses were 8% off for the electrons of 12 semiconductors and 13% off for the holes of nine, which were mostly too light."}, "notes": ["A carrier's mass is the harmonic mean over directions.", "The distance to the next band is the least at one k-point, among the states within 0.1 eV of the edge.", "Spin–orbit coupling on its heavy atoms can change the masses markedly.", "Coordinates of k are in the reciprocal axes of the conventional cell.", "The remaining notes are on the crystal's structure and ground state.", "Nearly all the compounds of Ra from which the hull is built are copies of like elements' compounds, so a missing competing phase is likelier than usual.", "The gap in r²SCAN+rVV10 is typically 20 to 30% too narrow, by our tests.", "With spin–orbit coupling a gap in r²SCAN+rVV10 is usually too narrow, so it needn't be nearer the real one than the gap without."], "structure": {"cell": {"a": 4.878, "b": 6.926, "c": 9.782}, "sites": [["Ra", "1a", 0, 0, 0], ["Ra", "1c", 0, 0, 0.5], ["Ra", "2t", 0.5, 0.5, 0.2624], ["Te", "1e", 0, 0.5, 0], ["Se", "1g", 0, 0.5, 0.5], ["Se", "2s", 0.5, 0, 0.253]], "relaxed_in": "r²SCAN+rVV10", "starting_structure": "a guess, made by putting other elements into another crystal's structure, with its cell estimated from like compounds, by learned potentials and a fit to DFT's volumes"}, "values": {"electron_mass_mₑ": 0.44, "electron_masses_by_direction_mₑ": {"along b": 0.41, "along a": 0.45, "along c": 0.45}, "electron_density_of_states_mass_mₑ": 0.9, "effective_density_of_conduction_states_at_300_K_per_cm3": 2.1e+19, "conduction_bottom_at": "zone-boundary point k = (0.5, 0, 0)", "distance_to_the_next_conduction_band_eV": 0.0, "hole_mass_mₑ": 0.82, "hole_masses_by_direction_mₑ": {"along b": 0.36, "along a": 2.0, "along c": 2.8}, "hole_density_of_states_mass_mₑ": 2.8, "effective_density_of_valence_states_at_300_K_per_cm3": 1.2e+20, "valence_top_at": "Γ", "distance_to_the_next_valence_band_eV": 0.0}, "ground_state": {"method": "r²SCAN+rVV10", "program": "dft", "energy_above_hull_meV_per_atom": 18, "magnetic_order": "none"}, "notes_on_the_results": {"notes": ["The conduction band comes within 0.02 eV of its bottom at Γ too."]}, "run_times": {"this_property": ["r²SCAN+rVV10 single point with band energies (8 atoms, 36 k-points, bands at 36 k-points): 31 s on 4 vCPUs (Intel Xeon).", "r²SCAN+rVV10 single point with band energies, 5 runs (8 atoms, 36 k-points): from 25 s (bands at 244 k-points) to 47 s (bands at 320 k-points) on 16 vCPUs (Intel Xeon), summing to 3.1 min.", "BoltzTraP2, band interpolation and Boltzmann transport (8 atoms, 9 bands, 697 irreducible k-points): 13 s on 4 vCPUs (AMD EPYC).", "Together these used 52 vCPU-minutes."]}}